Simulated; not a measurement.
{"reaction": "Nb(NH2)2Cl3 + NH3 → Nb(NH2)3Cl2 + HCl", "what": "Protolysis in the gas: the NH2 of NH3 takes the place of Cl on Nb, and that leaves with its H.", "about": "One reaction of two uncharged molecules in the gas. The first is a precursor for atomic layer or chemical vapour deposition, a fragment of one or the product of its earlier exchanges, and the other a co-reactant, etchant, by-product or radical that it may meet. Such reactions run where doses overlap, and are only analogues of those on a surface. The reaction was listed by rule, so the same pair may react faster in another way, and its molecules may never have been made. Each is taken as a monomer, though some, such as BH3 and many of Al's, dimerise. Formulas show which atoms are joined, and no multiple bonds.", "method": {"program": "PySCF 2.15.1, in Gaussian basis sets with density fitting. Elements beyond Kr have scalar-relativistic core potentials, and lighter ones no relativity.", "search": "The learned potential OrbMol-v2 searched each molecule's shapes, conformers and spins. It sought the path from random guesses with the bonds half made, and by drawing the free molecules together, and followed each saddle down on both sides. Isomers of one complex are taken to interconvert freely.", "structures": "The lowest few forms of each molecule and the lowest path's saddles were relaxed in ωB97X-D3(BJ), in def2-TZVP with def2-SVP on C and H. So were that path's intermediates, and the reactants' complex and the deepest one where the potential binds them by over 34 kJ/mol, in one whole spin. That functional also gave the harmonic vibrations (by finite differences), the dipoles, the Mayer bond orders and the Hirshfeld charges, whose free atoms are spherical, spin-restricted Hartree–Fock ones.", "energies": "Single points on those structures in def2-TZVPD, with no counterpoise correction. ωB97M-V is the main method, and each molecule has the spin that is lowest in it. Open shells are unrestricted, and so is a singlet saddle, pair's complex or molecule with a partly filled d shell, where ωB97X-D3(BJ) finds that lower. Those states were tested for stability only in that functional, from which the others start. The d⁰ molecules of Cr, Ru and Os were tested too, unless a doubt says otherwise, but are taken as open shells only where all four functionals prefer that by 8 kJ/mol or more, since exact exchange favours it. Other singlet molecules are restricted and untested. r²SCAN has no exact exchange, and usually puts barriers too low. Spin–orbit coupling is left out, but for the levels of free O, OH and halogen atoms, which are from separate first-order PBE0 runs in our DFT code.", "CCSD(T)": "On restricted Hartree–Fock orbitals with a frozen core, in def2-TZVPP, plus MP2's change on going to def2-QZVPP. It isn't extrapolated to a complete basis. Transition metals' outer s and p shells, and the d shells of Ga to Br and In to I, are correlated in these valence bases with no counterpoise correction, which overbinds their saddles and complexes (by up to 26 kJ/mol, or 39%, in a few tests in MP2).", "thermal_terms": "Ideal gases at 1 bar, of rigid rotors with unscaled harmonic vibrations, each in one conformer. The entropy of modes under about 100 cm⁻¹ is damped by Grimme's formula. All the methods share these terms.", "rates": "Transition-state theory from the free reactants over each saddle, with Eckart's tunnelling. That is in series with their meeting, as hard spheres 5 Å across, and with the products' parting, by detailed balance with such a meeting (or for a single product, with its falling apart at kT/h). They're forward rates, in the limit of high pressure, with any complex in a steady state. An error of 10 kJ/mol changes one eightfold at 300 °C. The shared entropies' error can be tenfold too, and isn't in the spread."}, "known_errors": ["Against measurements on small molecules, ωB97M-V missed three of our five marks. Its reaction enthalpies are off by 7 kJ/mol on average (8%) in 27 cases with no transition metal, which passed, and by 20 (24%) in 14 with one, which missed. Its 16 rates of abstraction are off threefold on average, which passed. Its 12 other rates are off twentyfold, and their changes between like cases by 106%, which missed. The worst are its only two of transition metals: Ti(NMe2)4 with NH3 is ten million times too slow, for no known reason, and Fe(CO)4 with H2, which changes spin, 20,000 times too fast. Its 20 activation energies are off by 7 kJ/mol (42%), which missed. In that order CCSD(T), which lacks that Ti case, is off by 6%, 16%, elevenfold, eightfold and 21%. Four more cases have no calculated rate. Nearly all the rates are of silanes and germanes, and none is of Mo, W, Ru, Rh or Ir, nor of an exchange between centres, a silylation, an addition to an oxo or a transfer of O.", "In 47 random cases with a rate, most of them small, a separate search from other random starts gave one over ten times higher in 1 (2%), by 300,000 times, and over ten times lower in 2.", "DFT refines only the potential's lowest saddle for a stage, unless that fails. "], "molecules": {"Nb(NH2)2Cl3": {"spin": "singlet", "reacting_bonds": ["Nb–Cl 2.34 Å, order 1.02"], "charges_e": ["Nb +0.81"], "dipole_D": 3.88, "symmetry_number": 1}, "NH3": {"spin": "singlet", "reacting_bonds": ["H–N 1.01 Å, order 1.00"], "dipole_D": 1.7, "symmetry_number": 3}, "Nb(NH2)3Cl2": {"spin": "singlet", "reacting_bonds": ["Nb–N 1.96 Å, order 1.18"], "charges_e": ["Nb +0.84"], "dipole_D": 4.93, "symmetry_number": 1}, "HCl": {"spin": "singlet", "reacting_bonds": ["H–Cl 1.28 Å, order 0.99"], "dipole_D": 1.26, "symmetry_number": 1}}, "reaction_enthalpy_at_298_K_kJ_mol": {"ωB97M-V": 56.7, "PW6B95-D3(BJ)": 65.3, "PBE0-D3(BJ)": 64.9, "r²SCAN-D4": 65.2, "CCSD(T)": 55.8, "range": "9.5 kJ/mol, 15% of their mean size", "signs": "agree"}, "of_which_zero_point_kJ_mol": -9.4, "reaction_entropy_at_298_K_J_mol_K": 5.3, "ωB97M-V_reaction_free_energy_at_1_bar_kJ_mol": {"100 °C": 54.8, "200 °C": 54.2, "300 °C": 53.4, "400 °C": 52.5}, "paths": [{"whole_spin": "singlet", "tries": 324, "path": "The lowest found. A lower one may exist.", "stages": [{"saddle_between": "the reactants' complex and the products' complex, by descents in DFT", "imaginary_mode_cm-1": "479i", "enthalpy_over_the_free_reactants_at_298_K_kJ_mol": {"ωB97M-V": 27.8, "PW6B95-D3(BJ)": 35.0, "PBE0-D3(BJ)": 19.9, "r²SCAN-D4": 20.2, "CCSD(T)": 31.5, "range": "15.1 kJ/mol, 56% of their mean size", "signs": "agree"}, "of_which_zero_point_kJ_mol": -6.6, "entropy_at_298_K_J_mol_K": -155.2, "parting": ["Nb–Cl 3.63 Å, order 0.13", "H–N 1.44 Å, order 0.28"], "forming": ["Nb–N 2.08 Å, order 0.86", "H–Cl 1.46 Å, order 0.66"], "charge_on_the_first_reactants_atoms_e": -0.03, "structure_Å": "Nb 0.00 0.00 0.00; Cl 0.35 -1.81 1.44; Cl -0.96 1.30 -1.69; Cl -1.44 2.04 2.64; N 0.91 -1.01 -1.39; H 0.80 -0.80 -2.37; H 1.28 -1.94 -1.23; N 1.19 1.28 0.77; H 2.16 1.46 0.54; H 0.83 1.87 1.52; N -1.95 -0.08 0.74; H -2.23 -0.90 1.25; H -1.79 0.97 1.72; H -2.70 0.22 0.13"}], "lowest_complexes_found": [{"what": "the reactants' complex", "enthalpy_over_the_free_reactants_at_298_K_kJ_mol": {"ωB97M-V": -96.3, "PW6B95-D3(BJ)": -90.6, "PBE0-D3(BJ)": -91.7, "r²SCAN-D4": -91.7, "range": "5.7 kJ/mol, 6% of their mean size", "signs": "agree"}, "entropy_at_298_K_J_mol_K": -148.0, "parting": ["Nb–Cl 2.36 Å, order 1.01", "H–N 1.02 Å, order 0.96"], "forming": ["Nb–N 2.36 Å, order 0.42", "H–Cl 2.84 Å, order 0.00"], "charge_on_the_first_reactants_atoms_e": -0.21}]}], "rates": {"°C": [100, 200, 300, 400], "log10_rate_constant_cm3_per_molecule_and_s": {"ωB97M-V": [-18.5, -17.5, -16.8, -16.3], "PW6B95-D3(BJ)": [-19.5, -18.3, -17.5, -16.9], "PBE0-D3(BJ)": [-18.3, -16.8, -16.1, -15.7], "r²SCAN-D4": [-18.3, -16.8, -16.1, -15.7], "CCSD(T)": [-19.0, -17.9, -17.2, -16.6], "range": [1.2, 1.5, 1.4, 1.2]}, "ωB97M-V_log10_chance_per_collision": [-9.2, -8.3, -7.6, -7.2], "ωB97M-V_limited_at_300_°C_by": "a saddle", "ωB97M-V_tunnelling_factor_at_the_highest_saddle": [1.0, 1.0, 1.0, 1.0]}, "run_times": ["search over shapes, conformers and spins, with the learned potential OrbMol-v2, 4 runs (2 to 12 atoms): 10 to 72 s each on 4 vCPUs (AMD EPYC).", "ωB97X-D3(BJ) relaxations and vibrations, and single points in four functionals, in PySCF, 2 runs (10 to 12 atoms): 1,159 to 1,328 s each on 8 vCPUs (AMD EPYC).", "ωB97X-D3(BJ) relaxations and vibrations, and single points in four functionals, in PySCF, 2 runs (2 to 4 atoms): 8 to 16 s each on 4 vCPUs (AMD EPYC).", "search for a reaction's path, with the learned potential OrbMol-v2, 2 runs (14 atoms): 564 to 648 s each on 16 vCPUs (AMD EPYC, Intel Xeon).", "ωB97X-D3(BJ) saddle search and vibrations, and single points in four functionals, in PySCF (14 atoms): 1,742 s on 8 vCPUs (AMD EPYC).", "ωB97X-D3(BJ) relaxation of a complex, its vibrations, and single points in four functionals, in PySCF (14 atoms): 1,874 s on 8 vCPUs (AMD EPYC).", "CCSD(T) in a triple-zeta basis, and MP2 in that and a quadruple-zeta one, in PySCF, 3 runs (10 to 14 atoms): 948 to 3,117 s each on 16 vCPUs (AMD EPYC).", "CCSD(T) in a triple-zeta basis, and MP2 in that and a quadruple-zeta one, in PySCF, 2 runs (2 to 4 atoms): 4 to 8 s each on 4 vCPUs (AMD EPYC)."]}